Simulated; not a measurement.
{"formula": "Ti4MnGa3", "space_group": "Pmm2", "property": "plasma frequency and Fermi velocity", "method": {"name": "r²SCAN", "program": "The DFT code and BoltzTraP2 26.3.1", "known_error": "In our tests on 28 metals, its plasma frequencies missed the measured ones by 13% in the median and were mostly too high, most of all in the magnets Fe and FeSn, at 1.7 and 2.6 times the measured."}, "notes": ["BoltzTraP2 interpolated the bands from 720 irreducible k-points. The sums over the Fermi surface are at 300 K, without spin–orbit coupling. The plasma frequency is Drude's, unscreened. All electrons are taken to have one mean free path λ, which isn't calculated. Correlations that make electrons heavier are left out.", "These are the figures of the magnetic order that is given, and can change much with that order.", "The remaining notes are on the crystal's structure and ground state.", "r²SCAN can give a metal moments that are too large, or that the real one lacks, and can choose the wrong order."], "caution": "The crystal's structure or ground state is in some doubt; see the notes after the results.", "structure": {"cell": {"a": 3.098, "b": 4.058, "c": 10.099}, "sites": [["Ti", "1a", 0, 0, 0], ["Ti", "1b", 0, 0.5, 0.3276], ["Ti", "1c", 0.5, 0, 0.5083], ["Ti", "1d", 0.5, 0.5, 0.8182], ["Mn", "1a", 0, 0, 0.7429], ["Ga", "1b", 0, 0.5, 0.5898], ["Ga", "1c", 0.5, 0, 0.2428], ["Ga", "1d", 0.5, 0.5, 0.0875]], "relaxed_in": "r²SCAN", "starting_structure": "a guess, made by putting other elements into a known structure and scaling its cell"}, "values": {"plasma_frequency_eV": 2.94, "rms_fermi_velocity_1e5_m_per_s": 2.83, "resistivity_times_mean_free_path_1e-16_ohm_m2": 17.6, "lowest_plasma_frequency_eV": 0.88, "highest_plasma_frequency_eV": 4.53, "resistivity_times_mean_free_path_along_best_axis_1e-16_ohm_m2": 7.96, "resistivity_times_mean_free_path_along_worst_axis_1e-16_ohm_m2": 143, "spin_polarisation_of_current_percent": 6}, "ground_state": {"method": "r²SCAN", "program": "dft", "energy_above_hull_meV_per_atom": 114, "magnetic_order": "ferrimagnetic"}, "notes_on_the_results": {"notes": ["The plasma frequency is 4.53 eV along a, 2.14 along b and 0.88 along c, with a root mean square of 2.94.", "The resistivity times λ is 7.96 × 10⁻¹⁶ Ω m² along a, 26.7 along b and 143 along c, with a harmonic mean of 17.6.", "The mean plasma frequency is 2.14 eV for the majority spin and 2.01 eV for the minority spin, which add in squares. In these sums the two spins have 0.26 and 0.39 states per eV and atom, with root-mean-square velocities of 3.25 and 2.51 × 10⁵ m/s. With one relaxation time, the current's spin polarisation is 6%, in favour of the majority spin.", "The remaining notes are on the crystal's structure and ground state.", "The crystal's relaxation moved far from the starting structure.", "The crystal lies 114 meV per atom above another structure of this formula, one from our own calculations in space group I4/mcm."]}, "run_times": {"this_property": ["r²SCAN single point with band energies, 5 runs (8 atoms, 768 k-points, spin-polarised): from 30 s (bands at 120 k-points) to 48 s (bands at 720 k-points) on 16 vCPUs (AMD EPYC), summing to 3.3 min.", "BoltzTraP2, band interpolation and Boltzmann transport, 3 runs (8 atoms, 14 bands): from 5 s (120 irreducible k-points) to 7 s (720 irreducible k-points) on 4 vCPUs (Intel Xeon), summing to 17 s.", "Together these used 53 vCPU-minutes."]}}